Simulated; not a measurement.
{"series": "The (0001) films of MoP (WC type) with both faces ending in Mo", "what_changes": "the thickness", "about": "These values are gathered from the members' own records, and the series may have further members that aren't given here. A pair of members is compared in the methods that have both. The methods disagree on it if two put it in opposite orders, each by more than any stated margin, and it's otherwise too close to tell if one is within that margin. Signs are counted likewise. A percentage is null where the mean size is within the margin. Agreement between methods doesn't show that they're right.", "quantities": [{"quantity": "the ballistic conductance per area along [11-20], in 1/(fΩ m²)", "methods_and_checks": ["Plane-wave DFT in VASP, for perfect, free-standing cuts through the crystal, relaxed in r²SCAN in their shortest repeat, and scaled to each other method's lattice. PBEsol+SOC has spin–orbit coupling. Sizes are nominal. The ballistic conductance counts the open channels at 300 K, and isn't a resistivity. It hasn't been checked against measurements."], "members": [{"member": "0.48 nm, of Mo2P", "r²SCAN": 1.22, "PBEsol": 1.27, "RPBE": 1.24, "PBEsol+SOC": 1.27}, {"member": "0.80 nm, of Mo3P2", "note": "It has moments in r²SCAN, unlike the bulk in these runs. r²SCAN tends to overestimate a metal's moments, so they may be too large or spurious. The methods differ by over half on the largest moment, which is part of their spread.", "r²SCAN": 0.697, "PBEsol": 1.04, "RPBE": 0.98, "PBEsol+SOC": 1.01}, {"member": "1.11 nm, of Mo4P3", "r²SCAN": 0.561, "PBEsol": 0.678, "RPBE": 0.635, "PBEsol+SOC": 0.677}, {"member": "1.43 nm, of Mo5P4", "r²SCAN": 0.497, "PBEsol": 0.602, "RPBE": 0.57, "PBEsol+SOC": 0.58}, {"member": "1.75 nm, of Mo6P5", "r²SCAN": 0.541, "PBEsol": 0.604, "RPBE": 0.58, "PBEsol+SOC": 0.59}, {"member": "2.39 nm, of Mo8P7", "r²SCAN": 0.577, "PBEsol": 0.628, "RPBE": 0.605, "PBEsol+SOC": 0.62}, {"member": "3.02 nm, of Mo10P9", "r²SCAN": 0.563, "PBEsol": 0.613, "RPBE": 0.588, "PBEsol+SOC": 0.605}, {"member": "3.98 nm, of Mo13P12", "r²SCAN": 0.564, "PBEsol": 0.609, "RPBE": 0.584, "PBEsol+SOC": 0.603}, {"member": "4.93 nm, of Mo16P15", "r²SCAN": 0.572, "PBEsol": 0.611, "RPBE": 0.585, "PBEsol+SOC": 0.603}], "agreement": {"margin": 0.02, "all methods": {"on_each_member's_sign": {"agree": 9, "disagree": 0}, "on_each_pair's_order": {"agree": 18, "disagree": 0, "too_close_to_tell": 18}}, "PBEsol against r²SCAN": {"on_each_member's_sign": {"agree": 9, "disagree": 0}, "on_each_pair's_order": {"agree": 18, "disagree": 0, "too_close_to_tell": 18}, "mean_difference": 0.0959, "mean_absolute_difference_as_percent_of_the_mean_size": 14.9, "mean_absolute_difference_in_changes_between_members_as_percent_of_their_mean_size": 45.7}, "RPBE against r²SCAN": {"on_each_member's_sign": {"agree": 9, "disagree": 0}, "on_each_pair's_order": {"agree": 18, "disagree": 0, "too_close_to_tell": 18}, "mean_difference": 0.0639, "mean_absolute_difference_as_percent_of_the_mean_size": 9.9, "mean_absolute_difference_in_changes_between_members_as_percent_of_their_mean_size": 40.0}, "PBEsol+SOC against r²SCAN": {"on_each_member's_sign": {"agree": 9, "disagree": 0}, "on_each_pair's_order": {"agree": 21, "disagree": 0, "too_close_to_tell": 15}, "mean_difference": 0.0851, "mean_absolute_difference_as_percent_of_the_mean_size": 13.2, "mean_absolute_difference_in_changes_between_members_as_percent_of_their_mean_size": 42.6}}}, {"quantity": "the ballistic conductance per area along [1-100], in 1/(fΩ m²)", "methods_and_checks": ["Plane-wave DFT in VASP, for perfect, free-standing cuts through the crystal, relaxed in r²SCAN in their shortest repeat, and scaled to each other method's lattice. PBEsol+SOC has spin–orbit coupling. Sizes are nominal. The ballistic conductance counts the open channels at 300 K, and isn't a resistivity. It hasn't been checked against measurements."], "members": [{"member": "0.48 nm, of Mo2P", "r²SCAN": 1.2, "PBEsol": 1.25, "RPBE": 1.22, "PBEsol+SOC": 1.25}, {"member": "0.80 nm, of Mo3P2", "note": "It has moments in r²SCAN, unlike the bulk in these runs. r²SCAN tends to overestimate a metal's moments, so they may be too large or spurious. The methods differ by over half on the largest moment, which is part of their spread.", "r²SCAN": 0.713, "PBEsol": 1.05, "RPBE": 0.994, "PBEsol+SOC": 1.02}, {"member": "1.11 nm, of Mo4P3", "r²SCAN": 0.568, "PBEsol": 0.685, "RPBE": 0.642, "PBEsol+SOC": 0.683}, {"member": "1.43 nm, of Mo5P4", "r²SCAN": 0.502, "PBEsol": 0.605, "RPBE": 0.574, "PBEsol+SOC": 0.583}, {"member": "1.75 nm, of Mo6P5", "r²SCAN": 0.55, "PBEsol": 0.613, "RPBE": 0.589, "PBEsol+SOC": 0.598}, {"member": "2.39 nm, of Mo8P7", "r²SCAN": 0.582, "PBEsol": 0.634, "RPBE": 0.61, "PBEsol+SOC": 0.625}, {"member": "3.02 nm, of Mo10P9", "r²SCAN": 0.57, "PBEsol": 0.621, "RPBE": 0.595, "PBEsol+SOC": 0.611}, {"member": "3.98 nm, of Mo13P12", "r²SCAN": 0.567, "PBEsol": 0.611, "RPBE": 0.586, "PBEsol+SOC": 0.604}, {"member": "4.93 nm, of Mo16P15", "r²SCAN": 0.575, "PBEsol": 0.612, "RPBE": 0.587, "PBEsol+SOC": 0.602}], "agreement": {"margin": 0.02, "all methods": {"on_each_member's_sign": {"agree": 9, "disagree": 0}, "on_each_pair's_order": {"agree": 18, "disagree": 0, "too_close_to_tell": 18}}, "PBEsol against r²SCAN": {"on_each_member's_sign": {"agree": 9, "disagree": 0}, "on_each_pair's_order": {"agree": 18, "disagree": 0, "too_close_to_tell": 18}, "mean_difference": 0.0949, "mean_absolute_difference_as_percent_of_the_mean_size": 14.7, "mean_absolute_difference_in_changes_between_members_as_percent_of_their_mean_size": 46.3}, "RPBE against r²SCAN": {"on_each_member's_sign": {"agree": 9, "disagree": 0}, "on_each_pair's_order": {"agree": 19, "disagree": 0, "too_close_to_tell": 17}, "mean_difference": 0.0633, "mean_absolute_difference_as_percent_of_the_mean_size": 9.8, "mean_absolute_difference_in_changes_between_members_as_percent_of_their_mean_size": 41.0}, "PBEsol+SOC against r²SCAN": {"on_each_member's_sign": {"agree": 9, "disagree": 0}, "on_each_pair's_order": {"agree": 20, "disagree": 0, "too_close_to_tell": 16}, "mean_difference": 0.0832, "mean_absolute_difference_as_percent_of_the_mean_size": 12.9, "mean_absolute_difference_in_changes_between_members_as_percent_of_their_mean_size": 43.4}}}, {"quantity": "the excess energy over the bulk and any surplus element, for the nominal surface, as a mean of both faces, in J/m²", "methods_and_checks": ["Plane-wave DFT in VASP, for perfect, free-standing cuts through the crystal, relaxed in r²SCAN in their shortest repeat, and scaled to each other method's lattice. PBEsol+SOC has spin–orbit coupling. Sizes are nominal. The ballistic conductance counts the open channels at 300 K, and isn't a resistivity. It hasn't been checked against measurements."], "members": [{"member": "0.48 nm, of Mo2P", "r²SCAN": 3.46, "PBEsol": 3.57, "RPBE": 3.02}, {"member": "0.80 nm, of Mo3P2", "note": "It has moments in r²SCAN, unlike the bulk in these runs. r²SCAN tends to overestimate a metal's moments, so they may be too large or spurious. The methods differ by over half on the largest moment, which is part of their spread.", "r²SCAN": 3.43, "PBEsol": 3.58, "RPBE": 3.02}, {"member": "1.11 nm, of Mo4P3", "r²SCAN": 3.36, "PBEsol": 3.53, "RPBE": 2.96}, {"member": "1.43 nm, of Mo5P4", "r²SCAN": 3.32, "PBEsol": 3.49, "RPBE": 2.92}, {"member": "1.75 nm, of Mo6P5", "r²SCAN": 3.31, "PBEsol": 3.48, "RPBE": 2.91}, {"member": "2.39 nm, of Mo8P7", "r²SCAN": 3.33, "PBEsol": 3.49, "RPBE": 2.93}, {"member": "3.02 nm, of Mo10P9", "r²SCAN": 3.33, "PBEsol": 3.49, "RPBE": 2.92}, {"member": "3.98 nm, of Mo13P12", "r²SCAN": 3.32, "PBEsol": 3.49, "RPBE": 2.92}, {"member": "4.93 nm, of Mo16P15", "r²SCAN": 3.33, "PBEsol": 3.49, "RPBE": 2.93}], "agreement": {"margin": 0.03, "all methods": {"on_each_member's_sign": {"agree": 9, "disagree": 0}, "on_each_pair's_order": {"agree": 17, "disagree": 0, "too_close_to_tell": 19}}, "PBEsol against r²SCAN": {"on_each_member's_sign": {"agree": 9, "disagree": 0}, "on_each_pair's_order": {"agree": 17, "disagree": 0, "too_close_to_tell": 19}, "mean_difference": 0.158, "mean_absolute_difference_as_percent_of_the_mean_size": 4.7, "mean_absolute_difference_in_changes_between_members_as_percent_of_their_mean_size": 32.7}, "RPBE against r²SCAN": {"on_each_member's_sign": {"agree": 9, "disagree": 0}, "on_each_pair's_order": {"agree": 17, "disagree": 0, "too_close_to_tell": 19}, "mean_difference": -0.407, "mean_absolute_difference_as_percent_of_the_mean_size": 12.1, "mean_absolute_difference_in_changes_between_members_as_percent_of_their_mean_size": 20.8}}}]}